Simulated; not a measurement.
{"material": "P4₂/nmc ZrO₂(001) on Fm-3m PbTe(100)", "family": "junctions of semiconductors and insulators", "design": {"substrate": "PbTe", "film": "ZrO2 P4_2/nmc", "fit": 1}, "method": "One abrupt interface between two stoichiometric slabs in vacuum, at 0 K, with the film strained to the substrate. Indices are on the axes of each space group's standard setting. Each crystal was relaxed beforehand in r²SCAN+rVV10 in VASP. The learned potential PET-MAD ranked its faces and endings, and with D3 chose the arrangement, and but for magnetic metals and some other magnets set the film's thinning and inner displacements and each slab's far face, which DFT holds as they are. r²SCAN+rVV10 in our DFT code (PAW, 480 eV, dipole correction) relaxed up to 6 Å on each side of the interface, and the same atoms of each slab alone, for up to three pairs of endings. The values are those of the pair with the highest work of separation less the cost of its two cuts, which is the potential's less what the bare slabs gain in DFT. Band edges are those of the unstrained bulk crystals in HSE06, plus any spin–orbit shift, lined up by the atoms' potentials in each slab's middle, and followed to the interface along any field there. The spin–orbit shifts of PbTe are HSE06's own, on that build. They're how far the whole zone's edges move, against the mean potential, when the coupling is turned on. The spin–orbit shifts of ZrO₂ are from r²SCAN in VASP.", "check_against_measurements": {"summary": "The valence offsets were compared with published measurements on 103 pairs, whatever face was measured, and the conduction offsets on 40, many of them derived from measured gaps. They were 0.91 and 0.93 eV off (root mean square). Half of the valence offsets were within 0.38 eV, but 19 missed by over 1 eV, and the worst by 3.9 eV. Sorted afterwards, those with a face that is said to be made neutral by a partly filled plane, or with a warning of a field, did no better than predicting no change, and those with a gap of over 6 eV were about 1.2 eV off. The work and the dipole are unchecked. About a fifth of the library was added after this comparison: most of its magnets, ordered alloys and semimetals, every crystal of over 24 atoms, and those with Pr, Nd or a noble gas.", "properties": {"valence offset": {"bar": "missed, with a mean error in a change of 0.92 eV, against a bar of 0.35 and 1.76 for predicting no change", "least_change_taken_as_resolved": "0.95 eV"}, "conduction offset": {"bar": "missed, with a mean error in a change of 0.70 eV, against a bar of 0.35 and 1.42 for predicting no change", "least_change_taken_as_resolved": "0.95 eV"}}}, "known_limit": "Our DFT code often warns that a k-mesh, which is shifted off Γ, lacks the crystal's symmetry. For 107 bulk crystals with that warning, the HSE06 gaps were within 0.1 eV of VASP's. Its effect on the slabs is untested.", "warnings": ["Nothing tests how far the two crystals would react in time, or whether this interface could be grown. Other faces, endings or oxygen contents can give very different values."], "caution": "Some of these results are doubtful; see the notes after them.", "substrate": {"formula": "PbTe", "space_group": "Fm-3m", "lattice_lengths_A": [6.508, 6.508, 6.508], "face": "(100)", "cells_in_the_ending": 1, "outer_planes_before_relaxing": "PbTe, PbTe at 3.3 Å", "on_the_relaxed_bare_face": "each element's outermost atom lies at a depth of 0.0 Å for Te and 0.2 Å for Pb", "hse06_gap_eV": 0.2, "r2scan_rvv10_gap_without_spin_orbit_coupling_eV": 1.03, "spin_orbit_coupling_included": true, "bare_ionisation_energy_eV": 4.71, "bare_electron_affinity_eV": 4.51}, "film": {"formula": "ZrO2", "space_group": "P4_2/nmc", "lattice_lengths_A": [3.596, 3.596, 5.201], "face": "(001)", "cells_in_the_ending": 1, "outer_planes_before_relaxing": "O, Zr at 1.0 Å, O at 2.1 Å, O at 2.6 Å", "on_the_relaxed_bare_face": "each element's outermost atom lies at a depth of 0.0 Å for O and 0.9 Å for Zr", "note": "The lattice lengths are the unstrained crystal's, and the bare levels the strained film's.", "hse06_gap_eV": 5.69, "r2scan_rvv10_gap_without_spin_orbit_coupling_eV": 4.58, "spin_orbit_coupling_included": true, "bare_ionisation_energy_eV": 8.87, "bare_electron_affinity_eV": 3.18}, "fit": "8 cells of ZrO₂(001) on 5 of PbTe(100), with [1-10] along [01-3], in 105.9 Å² and 238 atoms; the film is strained by +1.2% and +1.2% in the plane and −0.3% along its normal", "values": {"valence_offset_eV": -3.83, "conduction_offset_eV": 1.66, "work_of_separation_J_per_m2": 0.39, "shortest_distance_across_A": 2.69, "interface_dipole_eV": 0.33, "alignment": "straddling (type I), with the lower conduction edge in PbTe and the higher valence edge in PbTe"}, "standard_errors": {}, "definitions": {"valence_offset_eV": "The film's valence edge less the substrate's.", "conduction_offset_eV": "The film's conduction edge less the substrate's.", "work_of_separation_J_per_m2": "The energy to part the interface into two relaxed slabs, with the film still strained.", "shortest_distance_across_A": "The shortest distance between an atom of the substrate and one of the film.", "interface_dipole_eV": "How far joining raises the film's levels against the substrate's, from where a common vacuum level puts them."}, "search": ["the learned potential PET-MAD, with D3's dispersion, relaxed 32 placings, and has a work of separation of 0.52 J/m² for this one", "PbTe ends, before relaxing and in one cell of its face, in PbTe, PbTe at 3.3 Å", "ZrO₂ ends, before relaxing and in one cell of its face, in O, Zr at 1.0 Å, O at 2.1 Å, O at 2.6 Å"], "other_endings": [], "bonding": "shortest distance across 2.69 Å (O–Pb, the film's atom first); contacts within 1.17 times their covalent radii and 0.7 Å of both atoms' shortest: Zr–Te 1.9 per nm² at 3.31–3.35 Å", "structure": {"cell_A": [[4.602, 9.203, 0.0], [-9.203, 4.602, 0.0], [0.0, 0.0, 53.76]], "symbols": "Pb Te Pb Te Pb Te Pb Te Pb Te Pb Te Pb Te Pb Te Pb Te Pb Te Pb Te Pb Te Pb Te Pb Te Pb Te Pb Te Pb Te Pb Te Pb Te Pb Te Pb Te Pb Te Pb Te Pb Te Pb Te Pb Te Pb Te Pb Te Pb Te Pb Te Pb Te Pb Te Pb Te Pb Te Pb Te O Zr O O Zr O O Zr O O Zr O O Zr O O Zr O O Zr O O Zr O O Zr O O Zr O O Zr O O Zr O O Zr O O Zr O O Zr O O Zr O O Zr O O Zr O O Zr O O Zr O O Zr O O Zr O O Zr O O Zr O O Zr O O Zr O O Zr O O Zr O O Zr O O Zr O O Zr O O Zr O O Zr O O Zr O O Zr O O Zr O O Zr O O Zr O O Zr O O Zr O O Zr O O Zr O O Zr O O Zr O O Zr O O Zr O O Zr O O Zr O O Zr O O Zr O O Zr O O Zr O O Zr O O Zr O O Zr O O Zr O", "substrate_atoms": 70, "positions_from_the_learned_potential_A": [[-4.61, 4.61, 7.21], [-2.31, 6.9, 7.06], [-2.3, 6.9, 10.19], [-4.6, 4.6, 10.29], [-4.6, 4.6, 13.58], [-2.3, 6.9, 13.58], [-2.3, 6.9, 16.83], [-4.6, 4.6, 16.83], [-4.6, 4.6, 20.09], [-2.3, 6.9, 20.09], [-2.32, 6.94, 23.46], [-4.6, 4.62, 23.34], [-4.46, 4.6, 26.72], [-2.27, 6.93, 26.6], [-4.61, 9.21, 7.21], [-2.31, 11.51, 7.06], [-2.3, 11.5, 10.19], [-4.6, 9.2, 10.29], [-4.6, 9.2, 13.58], [-2.3, 11.5, 13.58], [-2.3, 11.5, 16.83], [-4.6, 9.2, 16.83], [-4.6, 9.2, 20.09], [-2.3, 11.5, 20.09], [-2.28, 11.48, 23.44], [-4.61, 9.23, 23.35], [-4.59, 9.02, 26.65], [-2.35, 11.49, 26.61], [-0.01, 0.01, 7.21], [-6.91, 6.9, 7.06], [-6.9, 6.9, 10.19], [-4.6, 13.8, 10.29], [0.0, 0.0, 13.58], [-6.9, 6.9, 13.58], [-6.9, 6.9, 16.83], [0.0, 0.0, 16.83], [0.0, 0.0, 20.09], [-6.9, 6.9, 20.09], [-6.86, 6.9, 23.43], [-0.01, 0.03, 23.42], [-4.6, 13.71, 26.5], [-6.88, 6.85, 26.47], [-0.01, 4.61, 7.21], [2.3, 6.9, 7.06], [2.3, 6.9, 10.19], [-0.0, 4.6, 10.29], [0.0, 4.6, 13.58], [2.3, 6.9, 13.58], [2.3, 6.9, 16.83], [0.0, 4.6, 16.83], [0.0, 4.6, 20.09], [2.3, 6.9, 20.09], [2.28, 6.94, 23.44], [-0.0, 4.62, 23.36], [0.13, 4.64, 26.48], [2.25, 6.99, 26.44], [-0.01, 9.21, 7.21], [-2.31, 2.3, 7.06], [-2.3, 2.3, 10.19], [-0.0, 9.2, 10.29], [0.0, 9.2, 13.58], [-2.3, 2.3, 13.58], [-2.3, 2.3, 16.83], [0.0, 9.2, 16.83], [0.0, 9.2, 20.09], [-2.3, 2.3, 20.09], [-2.33, 2.36, 23.43], [-0.01, 9.24, 23.34], [-0.05, 9.32, 26.7], [-2.28, 2.4, 26.55], [-4.46, 2.29, 46.7], [-2.73, 2.86, 45.77], [-3.31, 4.58, 44.85], [-4.47, 2.28, 44.09], [-5.06, 4.0, 43.14], [-3.33, 4.57, 42.15], [-4.49, 2.27, 41.52], [-2.76, 2.85, 40.53], [-3.34, 4.57, 39.51], [-4.49, 2.27, 38.97], [-5.06, 4.0, 37.94], [-3.34, 4.57, 36.91], [-4.49, 2.27, 36.37], [-2.76, 2.85, 35.35], [-3.41, 4.56, 34.31], [-4.51, 2.27, 33.7], [-5.04, 4.0, 32.76], [-3.58, 5.06, 31.79], [-4.54, 2.56, 30.86], [-2.74, 2.73, 29.96], [-3.59, 4.65, 29.12], [-2.16, 6.89, 46.7], [-0.43, 7.46, 45.77], [-1.01, 9.18, 44.85], [-2.17, 6.88, 44.09], [-2.76, 8.6, 43.14], [-1.03, 9.17, 42.15], [-2.19, 6.87, 41.52], [-0.46, 7.45, 40.53], [-1.04, 9.17, 39.51], [-2.19, 6.87, 38.97], [-2.76, 8.6, 37.94], [-1.03, 9.18, 36.91], [-2.19, 6.87, 36.37], [-0.46, 7.45, 35.35], [-1.1, 9.17, 34.32], [-2.26, 6.89, 33.7], [-2.71, 8.62, 32.72], [-0.98, 9.21, 31.78], [-2.3, 7.2, 30.88], [-0.54, 7.85, 30.12], [-0.88, 9.57, 29.11], [1.29, 8.04, 46.7], [3.02, 8.61, 45.77], [-2.16, 1.13, 44.85], [1.28, 8.03, 44.09], [0.69, 9.75, 43.14], [-2.18, 1.12, 42.15], [1.27, 8.02, 41.52], [2.99, 8.6, 40.53], [-2.19, 1.12, 39.51], [1.26, 8.02, 38.97], [0.69, 9.75, 37.94], [-2.18, 1.12, 36.91], [1.27, 8.02, 36.37], [2.99, 8.6, 35.35], [-2.19, 1.11, 34.31], [1.23, 8.04, 33.74], [0.74, 9.75, 32.76], [-2.28, 1.43, 31.75], [1.28, 8.15, 31.06], [3.08, 8.51, 30.2], [2.5, 10.16, 29.2], [-9.06, 4.59, 46.7], [-7.34, 5.16, 45.77], [-7.91, 6.88, 44.85], [-9.07, 4.58, 44.09], [-0.46, 1.7, 43.14], [-7.94, 6.87, 42.15], [-9.09, 4.57, 41.52], [-7.36, 5.15, 40.53], [-7.94, 6.87, 39.51], [-9.09, 4.57, 38.97], [-0.46, 1.7, 37.94], [-7.94, 6.87, 36.91], [-9.09, 4.57, 36.37], [-7.36, 5.15, 35.35], [-8.06, 6.84, 34.33], [-4.54, 13.73, 33.75], [-0.48, 1.67, 32.82], [1.1, 2.53, 31.78], [0.07, 0.22, 31.1], [-7.63, 5.77, 30.07], [0.8, 2.78, 29.15], [-1.01, 3.44, 46.7], [0.72, 4.01, 45.77], [0.14, 5.73, 44.85], [-1.02, 3.43, 44.09], [-1.61, 5.15, 43.14], [0.12, 5.72, 42.15], [-1.03, 3.42, 41.52], [0.69, 4.0, 40.53], [0.11, 5.72, 39.51], [-1.04, 3.42, 38.97], [-1.61, 5.15, 37.94], [0.12, 5.72, 36.91], [-1.04, 3.42, 36.37], [0.69, 4.0, 35.35], [0.05, 5.72, 34.34], [-1.14, 3.44, 33.69], [-1.7, 5.15, 32.74], [-0.0, 5.88, 31.82], [-1.34, 3.82, 30.92], [0.47, 4.47, 30.21], [0.04, 6.11, 29.15], [-6.76, 9.19, 46.7], [-5.04, 9.76, 45.77], [-5.61, 11.48, 44.85], [-6.77, 9.18, 44.09], [1.84, 6.3, 43.14], [-5.63, 11.47, 42.15], [-6.79, 9.17, 41.52], [-5.06, 9.75, 40.53], [-5.64, 11.48, 39.51], [-6.79, 9.18, 38.97], [1.84, 6.3, 37.94], [-5.64, 11.48, 36.91], [-6.79, 9.18, 36.37], [-5.06, 9.75, 35.35], [-5.74, 11.43, 34.34], [-6.9, 9.16, 33.71], [1.84, 6.31, 32.78], [-5.62, 11.62, 31.81], [2.31, 4.87, 31.01], [-5.04, 9.83, 30.23], [-5.44, 11.54, 29.18], [-3.31, 10.34, 46.7], [-1.58, 10.91, 45.77], [-6.76, 3.43, 44.85], [-3.32, 10.33, 44.09], [-3.91, 12.05, 43.14], [-6.79, 3.42, 42.15], [-3.34, 10.32, 41.52], [-1.61, 10.9, 40.53], [-6.79, 3.42, 39.51], [-3.34, 10.33, 38.97], [-3.91, 12.05, 37.94], [-6.79, 3.42, 36.91], [-3.34, 10.33, 36.37], [-1.61, 10.9, 35.35], [-2.23, 12.6, 34.31], [-3.39, 10.31, 33.7], [-3.82, 12.07, 32.75], [-6.75, 3.5, 31.74], [-3.26, 10.56, 30.93], [-1.75, 11.49, 29.95], [-7.0, 4.04, 29.2], [-5.61, 5.74, 46.7], [-3.88, 6.31, 45.77], [-4.46, 8.03, 44.85], [-5.62, 5.73, 44.09], [-6.21, 7.45, 43.14], [-4.48, 8.02, 42.15], [-5.64, 5.72, 41.52], [-3.91, 6.3, 40.53], [-4.49, 8.02, 39.51], [-5.64, 5.72, 38.97], [-6.21, 7.45, 37.94], [-4.49, 8.03, 36.91], [-5.64, 5.72, 36.37], [-3.91, 6.3, 35.35], [-4.62, 7.98, 34.33], [-5.78, 5.7, 33.67], [-6.21, 7.48, 32.74], [-4.56, 8.33, 31.8], [-5.84, 6.21, 30.89], [-3.97, 6.38, 30.08], [-4.57, 8.23, 29.1]], "relaxed_positions_A": [[-4.61, 4.61, 7.21], [-2.31, 6.9, 7.06], [-2.3, 6.9, 10.19], [-4.6, 4.6, 10.29], [-4.6, 4.6, 13.58], [-2.3, 6.9, 13.58], [-2.3, 6.9, 16.83], [-4.6, 4.6, 16.83], [-4.6, 4.6, 20.09], [-2.3, 6.9, 20.09], [-2.32, 6.92, 23.37], [-4.6, 4.61, 23.36], [-4.52, 4.58, 26.59], [-2.28, 6.93, 26.78], [-4.61, 9.21, 7.21], [-2.31, 11.51, 7.06], [-2.3, 11.5, 10.19], [-4.6, 9.2, 10.29], [-4.6, 9.2, 13.58], [-2.3, 11.5, 13.58], [-2.3, 11.5, 16.83], [-4.6, 9.2, 16.83], [-4.6, 9.2, 20.09], [-2.3, 11.5, 20.09], [-2.3, 11.48, 23.38], [-4.6, 9.21, 23.35], [-4.59, 9.01, 26.56], [-2.34, 11.45, 26.65], [-0.01, 0.01, 7.21], [-6.91, 6.9, 7.06], [-6.9, 6.9, 10.19], [-4.6, 13.8, 10.29], [0.0, 0.0, 13.58], [-6.9, 6.9, 13.58], [-6.9, 6.9, 16.83], [0.0, 0.0, 16.83], [0.0, 0.0, 20.09], [-6.9, 6.9, 20.09], [-6.87, 6.89, 23.41], [-0.01, 0.01, 23.45], [-4.59, 13.69, 26.51], [-6.88, 6.85, 26.5], [-0.01, 4.61, 7.21], [2.3, 6.9, 7.06], [2.3, 6.9, 10.19], [-0.0, 4.6, 10.29], [0.0, 4.6, 13.58], [2.3, 6.9, 13.58], [2.3, 6.9, 16.83], [0.0, 4.6, 16.83], [0.0, 4.6, 20.09], [2.3, 6.9, 20.09], [2.29, 6.92, 23.41], [-0.01, 4.61, 23.36], [0.08, 4.65, 26.46], [2.25, 6.96, 26.45], [-0.01, 9.21, 7.21], [-2.31, 2.3, 7.06], [-2.3, 2.3, 10.19], [-0.0, 9.2, 10.29], [0.0, 9.2, 13.58], [-2.3, 2.3, 13.58], [-2.3, 2.3, 16.83], [0.0, 9.2, 16.83], [0.0, 9.2, 20.09], [-2.3, 2.3, 20.09], [-2.32, 2.35, 23.38], [-0.02, 9.23, 23.37], [-0.01, 9.29, 26.56], [-2.29, 2.43, 26.59], [-4.48, 2.28, 46.67], [-2.76, 2.85, 45.75], [-3.33, 4.58, 44.83], [-4.49, 2.28, 44.07], [-5.08, 4.0, 43.12], [-3.35, 4.57, 42.13], [-4.51, 2.27, 41.5], [-2.78, 2.85, 40.51], [-3.36, 4.57, 39.48], [-4.51, 2.27, 38.95], [-5.08, 4.0, 37.92], [-3.36, 4.57, 36.89], [-4.51, 2.27, 36.35], [-2.78, 2.85, 35.32], [-3.4, 4.57, 34.3], [-4.48, 2.27, 33.69], [-5.06, 4.0, 32.73], [-3.61, 5.07, 31.79], [-4.54, 2.53, 30.87], [-2.77, 2.73, 29.89], [-3.63, 4.58, 29.13], [-2.18, 6.88, 46.67], [-0.45, 7.46, 45.75], [-1.03, 9.18, 44.83], [-2.19, 6.88, 44.07], [-2.78, 8.6, 43.12], [-1.05, 9.17, 42.13], [-2.21, 6.87, 41.5], [-0.48, 7.45, 40.51], [-1.06, 9.17, 39.48], [-2.21, 6.87, 38.95], [-2.78, 8.6, 37.92], [-1.06, 9.17, 36.89], [-2.21, 6.87, 36.35], [-0.48, 7.45, 35.32], [-1.07, 9.18, 34.33], [-2.21, 6.89, 33.71], [-2.73, 8.61, 32.71], [-0.99, 9.17, 31.79], [-2.31, 7.16, 30.89], [-0.57, 7.86, 30.07], [-0.9, 9.6, 29.15], [1.27, 8.04, 46.67], [3.0, 8.61, 45.75], [-2.18, 1.13, 44.83], [1.26, 8.03, 44.07], [0.67, 9.75, 43.12], [-2.2, 1.12, 42.13], [1.25, 8.02, 41.5], [2.97, 8.6, 40.51], [-2.21, 1.12, 39.48], [1.24, 8.02, 38.95], [0.67, 9.75, 37.92], [-2.21, 1.12, 36.89], [1.24, 8.02, 36.35], [2.97, 8.6, 35.32], [-2.16, 1.13, 34.32], [1.27, 8.07, 33.74], [0.72, 9.74, 32.71], [-2.27, 1.37, 31.75], [1.25, 8.1, 31.06], [3.06, 8.51, 30.2], [2.45, 10.12, 29.21], [-9.08, 4.58, 46.67], [-7.36, 5.16, 45.75], [-7.93, 6.88, 44.83], [-9.09, 4.58, 44.07], [-0.48, 1.7, 43.12], [-7.96, 6.87, 42.13], [-9.11, 4.57, 41.5], [-7.38, 5.15, 40.51], [-7.96, 6.87, 39.48], [-9.11, 4.57, 38.95], [-0.48, 1.7, 37.92], [-7.96, 6.87, 36.89], [-9.11, 4.57, 36.35], [-7.38, 5.15, 35.32], [-8.05, 6.85, 34.33], [-4.51, 13.74, 33.74], [-0.49, 1.67, 32.79], [1.1, 2.52, 31.78], [0.08, 0.2, 31.1], [-7.63, 5.76, 30.04], [0.74, 2.75, 29.16], [-1.03, 3.43, 46.67], [0.7, 4.0, 45.75], [0.12, 5.73, 44.83], [-1.04, 3.43, 44.07], [-1.63, 5.15, 43.12], [0.1, 5.72, 42.13], [-1.06, 3.42, 41.5], [0.67, 4.0, 40.51], [0.09, 5.72, 39.48], [-1.06, 3.42, 38.95], [-1.63, 5.15, 37.92], [0.1, 5.72, 36.89], [-1.06, 3.42, 36.35], [0.67, 4.0, 35.32], [0.14, 5.75, 34.35], [-1.12, 3.46, 33.69], [-1.75, 5.14, 32.69], [-0.01, 5.82, 31.84], [-1.38, 3.79, 30.91], [0.46, 4.45, 30.2], [0.05, 6.09, 29.18], [-6.78, 9.19, 46.67], [-5.06, 9.76, 45.75], [-5.63, 11.48, 44.83], [-6.79, 9.18, 44.07], [1.82, 6.3, 43.12], [-5.66, 11.47, 42.13], [-6.81, 9.17, 41.5], [-5.08, 9.75, 40.51], [-5.66, 11.47, 39.48], [-6.81, 9.17, 38.95], [1.82, 6.3, 37.92], [-5.66, 11.47, 36.89], [-6.81, 9.17, 36.35], [-5.08, 9.75, 35.32], [-5.72, 11.44, 34.34], [-6.85, 9.16, 33.72], [1.81, 6.3, 32.76], [-5.63, 11.6, 31.82], [2.3, 4.85, 31.02], [-5.05, 9.83, 30.21], [-5.43, 11.54, 29.2], [-3.33, 10.34, 46.67], [-1.61, 10.91, 45.75], [-6.78, 3.43, 44.83], [-3.34, 10.33, 44.07], [-3.93, 12.05, 43.12], [-6.81, 3.42, 42.13], [-3.36, 10.32, 41.5], [-1.63, 10.9, 40.51], [-6.81, 3.42, 39.48], [-3.36, 10.32, 38.95], [-3.93, 12.05, 37.92], [-6.81, 3.42, 36.89], [-3.36, 10.32, 36.35], [-1.63, 10.9, 35.32], [-2.19, 12.62, 34.31], [-3.35, 10.34, 33.7], [-3.83, 12.07, 32.71], [-6.76, 3.51, 31.74], [-3.25, 10.55, 30.94], [-1.76, 11.47, 29.91], [-7.0, 4.05, 29.2], [-5.63, 5.73, 46.67], [-3.91, 6.31, 45.75], [-4.48, 8.03, 44.83], [-5.64, 5.73, 44.07], [-6.23, 7.45, 43.12], [-4.51, 8.02, 42.13], [-5.66, 5.72, 41.5], [-3.93, 6.3, 40.51], [-4.51, 8.02, 39.48], [-5.66, 5.72, 38.95], [-6.23, 7.45, 37.92], [-4.51, 8.02, 36.89], [-5.66, 5.72, 36.35], [-3.93, 6.3, 35.32], [-4.54, 8.0, 34.32], [-5.75, 5.74, 33.67], [-6.22, 7.48, 32.69], [-4.57, 8.35, 31.81], [-5.84, 6.23, 30.86], [-3.96, 6.36, 30.0], [-4.59, 8.22, 29.13]], "largest_force_eV_per_A": 0.078}, "notes_on_the_results": {"warnings": ["Spin–orbit coupling may close or invert PbTe's gap, so its edges may be out by a few tenths of an eV.", "The comparison with measurements had no search of the whole zone, and took every spin–orbit shift from r²SCAN, so it doesn't test how the edges of PbTe are found here."]}, "run_times": ["structure search with the learned potential PET-MAD and D3 (238 atoms): 588 s on 16 vCPUs (AMD EPYC).", "r²SCAN+rVV10 potentials and edges of a bulk crystal in our DFT code, 2 runs (2 to 6 atoms): 4 to 8 s each on 16 vCPUs (AMD EPYC, Intel Xeon).", "HSE06 band edges of a bulk crystal in our DFT code, 2 runs (2 to 6 atoms): 6 to 7 s each on 16 vCPUs (AMD EPYC).", "r²SCAN+rVV10 relaxation of a slab in our DFT code, 3 runs (70 to 238 atoms): 26 to 1,932 s each on 16 vCPUs (AMD EPYC, Intel Xeon).", "r²SCAN+rVV10 single point of a slab in our DFT code, 3 runs (70 to 238 atoms): 19 to 288 s each on 16 vCPUs (AMD EPYC, Intel Xeon).", "HSE06 band edges of PbTe, at listed points and over the zone, in our DFT code (2 atoms): 8 s on 16 vCPUs (AMD EPYC).", "HSE06 band edges of PbTe over the zone, without and with spin–orbit coupling, each started from r²SCAN, in our DFT code (2 atoms): 23 s on 16 vCPUs (Intel Xeon).", "HSE06 band edges of ZrO₂, at listed points and over the zone, in our DFT code (6 atoms): 6 s on 16 vCPUs (Intel Xeon)."]}